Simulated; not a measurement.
{"series": "Pairs of Mg on a site of Al with a defect on a site of Al in α-Al2O3, at the charge -2", "what_changes": "the partner", "about": "These values are gathered from the members' own records, and the series may have further members that aren't given here. A pair of members is compared in the methods that have both. The methods disagree on it if two put it in opposite orders, each by more than any stated margin, and it's otherwise too close to tell if one is within that margin. Signs are counted likewise. A percentage is null where the mean size is within the margin. Agreement between methods doesn't show that they're right.", "quantities": [{"quantity": "the relaxation volume with the Fermi level tied to the valence band's edge, in Å³", "methods_and_checks": ["Plane-wave PAW DFT, from supercells' stresses, with each method on its own lattice. Against measurements, and as a share of their mean size, HSE06 missed the volumes of 12 dopants in Si, Ge, GaAs and diamond by 20% on average, the pressure shifts of 16 levels in Si, Ge, GaAs and InP by 19%, and the traceless dipoles of 6 defects in Si and diamond by 26%, with every clear sign right. Most of those levels' shifts are largely the band's own. No other host was checked, and so no oxide or nitride."], "members": [{"member": "Ca on a site of Al", "note": "In the search this pair lay above its separated parts at every Fermi level, so it isn't bound, and would last only while they can't move.", "HSE06": 17.7, "DD-r²SCAN": 17.4, "r²SCAN": 17.4}, {"member": "Ge on a site of Al", "note": "In the search this pair lay above its separated parts at every Fermi level, so it isn't bound, and would last only while they can't move.", "HSE06": 17.5, "DD-r²SCAN": 17.0, "r²SCAN": 17.3, "HSEsol": 16.7}, {"member": "Si on a site of Al", "note": "In the search this pair lay above its separated parts at every Fermi level, so it isn't bound, and would last only while they can't move.", "HSE06": 14.1, "DD-r²SCAN": 13.6, "r²SCAN": 13.9, "HSEsol": 13.3}, {"member": "a vacancy of Al", "note": "In the search this pair lay above its separated parts at every Fermi level, so it isn't bound, and would last only while they can't move.", "HSE06": 10.1, "DD-r²SCAN": 9.7, "r²SCAN": 9.0}], "agreement": {"margin": 0.7, "all methods": {"on_each_member's_sign": {"agree": 4, "disagree": 0}, "on_each_pair's_order": {"agree": 5, "disagree": 0, "too_close_to_tell": 1}}, "DD-r²SCAN against HSE06": {"on_each_member's_sign": {"agree": 4, "disagree": 0}, "on_each_pair's_order": {"agree": 5, "disagree": 0, "too_close_to_tell": 1}, "mean_difference": -0.425, "mean_absolute_difference_as_percent_of_the_mean_size": 2.9, "mean_absolute_difference_in_changes_between_members_as_percent_of_their_mean_size": 2.7}, "r²SCAN against HSE06": {"on_each_member's_sign": {"agree": 4, "disagree": 0}, "on_each_pair's_order": {"agree": 5, "disagree": 0, "too_close_to_tell": 1}, "mean_difference": -0.45, "mean_absolute_difference_as_percent_of_the_mean_size": 3.0, "mean_absolute_difference_in_changes_between_members_as_percent_of_their_mean_size": 10.7}, "HSEsol against HSE06": {"on_each_member's_sign": {"agree": 2, "disagree": 0}, "on_each_pair's_order": {"agree": 1, "disagree": 0}, "mean_difference": -0.8, "mean_absolute_difference_as_percent_of_the_mean_size": 5.1, "mean_absolute_difference_in_changes_between_members_as_percent_of_their_mean_size": 0.0}}}]}